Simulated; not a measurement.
{"title": "Mg dissolved in Ta₄N₅", "series": ["Guests in Ta₄N₅, between the sites", "Guests in Ta₄N₅, on the Ta site", "Mg in conducting nitrides, between the sites", "Mg in conducting nitrides, on a metal's site"], "method": "Plane-wave PAW DFT in our DFT code, in a neutral periodic cell of the ideal crystal, of fixed size, at 0 K, with no zero-point energy or spin–orbit coupling. The learned potentials PET-MAD-S 1.6 and PET-OMat-S 1.0 proposed starting structures, and give none of the values. r²SCAN relaxed them with quicker settings: a 2×2×2 k-mesh, a smearing of 0.2 eV, coarser grids, larger cores for a host's late metals, and plane waves that fade out around 390 eV. r²SCAN's energies are single points at those structures, on a 5×5×5 mesh (interpolated from a coarser one) with that cutoff at 510 eV and a search for lower electronic and magnetic states, and are extrapolated from a smearing of 0.1 eV to none. PBEsol, RPBE and optB86b-vdW gave single points on the coarse mesh, with spin only where r²SCAN has moments and with those structures stretched to each one's own lattice, and take r²SCAN's correction for the mesh. Tantalum has 13 valence electrons.", "definitions": "A solution energy is that of putting one guest atom in the crystal, and is positive where that costs energy. The guest comes from hexagonal close-packed Mg. A removed host atom goes to a reservoir at either of two limits. Each is where the host meets that pure element (body-centred cubic Ta; N₂ gas) or, if that comes first, where the other element's vacancies cost nothing. Each method has its own limits, which are named as in r²SCAN. These are outer bounds, which ignore antisites, the host's other compounds and any that the guest would form. A relaxation volume is by how much the defect would swell the crystal at a fixed shape (which the bulk modulus also assumes), from the cell's pressure. The strain energy is roughly what that swelling would take off the solution energy, and hasn't been taken off. A route's highest saddle includes the making of any vacancy, and so is its activation energy in equilibrium, along its easiest direction. Routes and sites that aren't listed aren't compared, and may be lower.", "known_errors": "These solution energies haven't been checked against measurements. Interstitials' barriers in compounds haven't been checked against measurements. In tests, a final mesh 1.6 times as dense moved 9 solution energies by 0.03 eV on average (0.9% of their size, and 0.06 eV at most). Cells of twice the size moved 15 solution energies by 0.05 eV on average (1.4% of their size, and 0.19 eV at most). VASP in our DFT code's place moved 9 solution energies by 0.01 eV on average (0.3% of their size, and 0.03 eV at most).", "doubts": ["Some of these results are doubtful; see the notes after them."], "host": {"name": "Ta₄N₅", "structure": "rock salt with ordered vacancies on a fifth of the metal sites", "space_group": "I4/m (87)", "r²SCAN lattice constants, Å": [6.864, 6.864, 4.267], "r²SCAN bulk modulus, GPa": 311, "supercell": "135 sites, at least 12.6 Å from their images", "formation energy, eV per atom": {"r²SCAN": -1.26, "PBEsol": -1.26, "RPBE": -0.89, "optB86b-vdW": -1.26}, "r²SCAN mean Bader charges, e": {"Ta": 2.19, "N": -1.75}, "r²SCAN chemical potentials, in eV from the pure elements'": {"Ta-rich": {"Ta": 0.0, "N": -2.27}, "N-rich (where Ta vacancies cost nothing)": {"Ta": -1.96, "N": -0.7}}}, "sites": {"on the Ta site": {"solution energy, eV": {"against pure Ta": {"r²SCAN": -0.14, "PBEsol": 0.62, "RPBE": 0.15, "optB86b-vdW": 0.3}, "Ta-rich": {"r²SCAN": -0.14, "PBEsol": 0.62, "RPBE": 0.15, "optB86b-vdW": 0.3}, "N-rich (where Ta vacancies cost nothing)": {"r²SCAN": -2.1, "PBEsol": -2.22, "RPBE": -1.62, "optB86b-vdW": -2.25}}, "agreement": "r²SCAN, PBEsol, RPBE and optB86b-vdW put its value against pure Ta from -0.14 to 0.62 eV, a spread of 543% of r²SCAN's value, and differ on its sign.", "in r²SCAN": {"guest's nearest atoms' distances, Å": {"N": [2.12, 2.14, 2.14, 2.14, 2.16, 2.18]}, "guest's Bader charge, e": 1.73, "guest's Bader volume, Å³": 4.3, "guest's moment, μB": 0.0, "relaxation volume, Å³": -0.3, "those distances in the perfect crystal, Å": {"N": [2.07, 2.14, 2.14, 2.17, 2.2, 2.21]}, "guest's distance from the site, Å": 0.12, "largest move of a host atom, Å": 0.13, "strain energy of the fixed cell, eV": 0.0, "atoms around the guest (x y z from it, Å)": "N 0.72 2.00 0.00; N 0.09 -0.11 2.13; N 0.09 -0.11 -2.13; N -2.00 0.77 0.00; N -0.55 -2.09 0.00; N 2.06 -0.71 0.00; Ta -1.97 0.57 2.13; Ta -1.97 0.57 -2.13; Ta 2.61 1.42 0.00; Ta -1.10 2.78 0.00; Ta -0.72 -2.10 -2.14; Ta -0.72 -2.10 2.14; Ta 2.20 -0.65 2.07; Ta 2.20 -0.65 -2.07; Ta 1.49 -2.83 0.00"}}, "added, as an interstitial": {"solution energy, eV": {"r²SCAN": -0.39, "PBEsol": -0.45, "RPBE": 0.03, "optB86b-vdW": -0.51}, "agreement": "r²SCAN, PBEsol, RPBE and optB86b-vdW put it from -0.51 to 0.03 eV, a spread of 138% of r²SCAN's value, and differ on its sign.", "in r²SCAN": {"form": "The guest lies off the sites, 2.13 Å from the nearest.", "guest's nearest atoms' distances, Å": {"N": [2.13, 2.13, 2.14, 2.14, 2.15, 2.15]}, "guest's Bader charge, e": 1.72, "guest's Bader volume, Å³": 4.2, "guest's moment, μB": 0.0, "relaxation volume, Å³": 4.8, "atoms around the guest (x y z from it, Å)": "N 0.00 0.00 -2.13; N 0.00 0.00 2.13; N -0.62 -2.05 0.00; N -2.05 0.62 0.00; N 2.05 -0.62 0.00; N 0.62 2.05 0.00; Ta 1.97 -0.76 2.21; Ta -0.76 -1.97 -2.21; Ta -1.97 0.76 -2.21; Ta 0.76 1.97 -2.21; Ta 0.76 1.97 2.21; Ta -0.76 -1.97 2.21; Ta -1.97 0.76 2.21; Ta 1.97 -0.76 -2.22; Ta -2.77 -1.53 0.00; Ta 2.77 1.53 0.00; Ta -1.53 2.77 0.00; Ta 1.53 -2.77 0.00", "strain energy of the fixed cell, eV": 0.01}}}, "compared": {"Ta-rich": {"lowest of these sites": {"r²SCAN": "interstitial", "PBEsol": "interstitial", "RPBE": "interstitial", "optB86b-vdW": "interstitial"}, "each route's highest saddle over the guest on its lowest site, eV": {"as an interstitial": {"r²SCAN": 4.48, "PBEsol": 4.94, "RPBE": 4.38, "optB86b-vdW": 4.69}}}, "N-rich (where Ta vacancies cost nothing)": {"lowest of these sites": {"r²SCAN": "Ta site", "PBEsol": "Ta site", "RPBE": "Ta site", "optB86b-vdW": "Ta site"}, "each route's highest saddle over the guest on its lowest site, eV": {"as an interstitial": {"r²SCAN": 6.19, "PBEsol": 6.71, "RPBE": 6.02, "optB86b-vdW": 6.43}}}}, "notes_on_the_results": {"doubts": ["The route as an interstitial has doubts, which its own record lists."]}, "run_times": ["r²SCAN relaxation of the perfect supercell, in our DFT code (135 atoms): 188 s on 16 vCPUs (AMD EPYC).", "r²SCAN single points at the full cutoff, on the fine mesh with a search for lower electronic states, and on the coarse mesh, in our DFT code (135 atoms): 647 s on 16 vCPUs (AMD EPYC).", "single points in PBEsol, RPBE, optB86b-vdW, in our DFT code (135 atoms): 196 s on 8 vCPUs (AMD EPYC).", "relaxations of a reference crystal or molecule in each functional, in our DFT code, 8 runs (1 to 9 atoms): 5 to 170 s each on 8 vCPUs (AMD EPYC).", "a search for single sites' forms with the learned potential PET-MAD-S 1.6, which only proposes structures (135 atoms): 95 s on 4 vCPUs (Intel Xeon).", "r²SCAN relaxations of one site, in our DFT code (135 atoms): 217 s on 8 vCPUs (AMD EPYC).", "r²SCAN single points at the full cutoff, on the fine mesh with a search for lower electronic states, and on the coarse mesh, in our DFT code, 6 runs (135 to 136 atoms): 39 to 68 s each on one H100.", "single points in PBEsol, RPBE, optB86b-vdW, in our DFT code, 2 runs (135 to 136 atoms): 13 to 35 s each on one H100.", "a search for forms and paths with the learned potential PET-MAD-S 1.6, which only proposes structures, 2 runs (136 atoms): 1,491 to 2,849 s each on 8 vCPUs (AMD EPYC, Intel Xeon).", "a stretch of the search for the lowest path, which is many r²SCAN relaxations and elastic bands, in our DFT code, 2 runs (136 atoms): 375 to 397 s each on one H100.", "a search for forms and paths with the learned potential PET-OMat-S 1.0, which only proposes structures (136 atoms): 1,673 s on 8 vCPUs (Intel Xeon)."]}